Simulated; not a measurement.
{"property": "how strain changes a point defect's energies", "host": "zinc-blende GaAs", "formula": "GaAs", "defect": "Pd on a site of Ga", "symbol": "Pd_Ga", "method": "Plane-wave PAW DFT, in a supercell of 256 sites with one k-point away from Γ, Gaussian smearing of 0.01 eV and no symmetry, at 0 K and without vibrations, dispersion or spin–orbit coupling. Each charge starts from its own lowest site, structure and spin, which a search of many sites, rebonded shapes and random moves had found in r²SCAN and HSE06, without strain. Other low shapes or spins were tried again here, and any that came lower was taken. HSE06 relaxed the atoms to 0.005 eV/Å without strain, and to 0.01 at each strain of the series. DD-r²SCAN and r²SCAN each moved the atoms again, without strain. Each method has its own lattice and elastic constants, and its cutoff's middle is 390 eV in HSE06, 450 eV in DD-r²SCAN and 450 eV in r²SCAN. DD-r²SCAN is a dielectric-dependent global hybrid on r²SCAN, whose 8.6% of exact exchange is the inverse of r²SCAN's optical permittivity. G₀W₀ gives only the slope of the host's gap, on r²SCAN's orbitals and lattice and among 6×6×6 k-points, and warned that its gap or screening isn't converged. Each relaxed cell was searched for lower electronic states, with an open shell's net spin held. A strained one starts from the unstrained structure and magnetic order, so another form may come lower under strain. Dipoles come from the stress less the perfect supercell's, averaged over the defect's own symmetry. Charged formation energies have Kumagai and Oba's correction, with r²SCAN's static permittivity and its slope in the strain. Their dipoles take the band edge's own slope, in place of the program's estimated offset.", "known_error": "Against measurements, and as a share of their mean size, HSE06 missed the volumes of 12 dopants in Si, Ge, GaAs and diamond by 20% on average, the pressure shifts of 16 levels in Si, Ge, GaAs and InP by 19%, and the traceless dipoles of 6 defects in Si and diamond by 26%, with every clear sign right. Most of those levels' shifts are largely the band's own. No other host was checked, and so no oxide or nitride.", "definitions": "Strain and stress are positive in tension. The conventional cell's a lies along x and its b in the plane of x and y, and tensors are listed as xx, yy, zz, yz, xz and xy. The elastic dipole is minus the formation energy's slope in the strain, with the atoms' chemical potentials fixed. The relaxation volume is that energy's slope in the pressure, where 1 Å³ is 6.24 meV/GPa. It's the crystal's change of volume at a fixed number of sites. An atom's listed neighbours are only its nearest, and may leave out bonds that are over about a tenth longer. A charged defect's values depend on where its electrons go, and have the Fermi level tied to the valence band's top unless they name the conduction band. Where a strain splits either edge, dipoles and slopes take its mean, while the series takes the highest valence state and the lowest conduction one. Under biaxial strain the crystal is a film on the named plane with a free face, and under uniaxial stress a bar along the named direction with free sides, both by linear elasticity. Slopes are for the printed orientation under each equivalent plane or direction. The series takes at each sign the one that lowers the energy most, as if the defect could turn. Each charge is oriented and turned by itself, so the difference of two charges' printed slopes needn't be a level's.", "notes": ["At the charge +1: Another spin lay close in the search, so the spin is uncertain.", "At the charge 0: Another spin lay close in the search, so the spin is uncertain.", "At the charge -1: Another spin lay close in the search, so the spin is uncertain.", "By the search it can also take the charge -2, at which it wasn't strained."], "host_crystal": {"space_group": "F-43m", "a_b_c_Å": {"HSE06": [5.684, 5.684, 5.684], "DD-r²SCAN": [5.658, 5.658, 5.658], "r²SCAN": [5.668, 5.668, 5.668]}, "volume_per_atom_Å3": {"HSE06": 22.95, "DD-r²SCAN": 22.64, "r²SCAN": 22.76}, "bulk_modulus_GPa": {"HSE06": 72, "DD-r²SCAN": 75, "r²SCAN": 72}, "elastic_constants_in_HSE06_GPa": {"C11": 117, "C12": 50, "C44": 60}, "band_gap_eV": {"HSE06": 1.28, "DD-r²SCAN": 1.4, "r²SCAN": 0.96}, "gap_under_pressure_meV_per_GPa": {"HSE06": 117.0, "DD-r²SCAN": 113.9, "r²SCAN": 110.7, "G₀W₀": 123.9}, "dipole_to_add_per_unit_charge_for_the_conduction_band_in_HSE06_eV": [8.4, 8.4, 8.4, 0.0, 0.0, 0.0]}, "states": [{"charge": 1, "net_spin_μB": 2, "structure_in_HSE06": {"point_group_within_0.04_Å": "-42m", "in_words": "One Pd has 4 As at 2.44 to 2.45 Å, and lies on a site of Ga, which in the perfect crystal has 4 neighbours at a mean 2.46 Å. The largest moments, in μB, are 0.50 on Pd, 0.19 on As, 0.19 on As and 0.19 on As.", "nearest_atoms_Å": ["Pd 0.00 0.00 0.00", "As -1.44 -1.35 -1.44", "As 1.45 1.35 -1.44", "As 1.44 -1.35 1.44", "As -1.44 1.35 1.45"]}, "Bader_charges_and_volumes_in_HSE06": "Pd -0.15 e and 22.8 Å³; the perfect host's As -0.82 e and 29.4 Å³; the perfect host's Ga +0.82 e and 16.5 Å³", "elastic_dipole_eV": {"HSE06": [1.7, -3.3, 1.7, 0.0, 0.0, 0.0], "DD-r²SCAN": [1.8, -3.1, 1.8, 0.0, 0.0, 0.0], "r²SCAN": [1.8, -3.0, 1.8, 0.0, 0.0, 0.0]}, "relaxation_volume_Å3": {"HSE06": 0.1, "DD-r²SCAN": 0.3, "r²SCAN": 0.4}, "relaxation_volume_with_the_Fermi_level_at_the_conduction_band_Å3": {"HSE06": 18.8, "DD-r²SCAN": 18.6, "r²SCAN": 18.1}, "slopes_of_the_formation_energy": {"meV_per_%_of_biaxial_strain": {"(0 0 1), (1 0 0)": {"HSE06": 30, "DD-r²SCAN": 29, "r²SCAN": 27}, "(0 1 0)": {"HSE06": -62, "DD-r²SCAN": -63, "r²SCAN": -61}}, "meV_per_%_of_strain_under_uniaxial_stress": {"[1 1 0], [1 -1 0], [0 1 1], [0 1 -1]": {"HSE06": 15, "DD-r²SCAN": 14, "r²SCAN": 13}, "[1 0 -1], [1 0 1]": {"HSE06": -30, "DD-r²SCAN": -31, "r²SCAN": -30}}}}, {"charge": 0, "net_spin_μB": 3, "structure_in_HSE06": {"point_group_within_0.04_Å": "-43m", "in_words": "One Pd has 4 As at 2.46 Å, and lies on a site of Ga, which in the perfect crystal has 4 neighbours at a mean 2.46 Å. The largest moments, in μB, are 0.86 on Pd, 0.27 on As, 0.27 on As and 0.27 on As.", "nearest_atoms_Å": ["Pd 0.00 0.00 0.00", "As -1.42 -1.42 -1.42", "As 1.42 1.42 -1.42", "As 1.42 -1.42 1.42", "As -1.42 1.42 1.42"]}, "Bader_charges_and_volumes_in_HSE06": "Pd -0.12 e and 22.9 Å³", "elastic_dipole_eV": {"HSE06": [0.0, 0.0, 0.0, 0.0, 0.0, 0.0], "DD-r²SCAN": [0.2, 0.2, 0.2, 0.0, 0.0, 0.0], "r²SCAN": [0.2, 0.2, 0.2, 0.0, 0.0, 0.0]}, "relaxation_volume_Å3": {"HSE06": 0.1, "DD-r²SCAN": 0.4, "r²SCAN": 0.4}, "slopes_of_the_formation_energy": {"meV_per_%_of_biaxial_strain": {"(0 0 1), (0 1 0), (1 0 0)": {"HSE06": -1, "DD-r²SCAN": -2, "r²SCAN": -2}}, "meV_per_%_of_strain_under_uniaxial_stress": {"[1 1 0], [1 -1 0], [1 0 -1], [0 1 1], [0 1 -1], [1 0 1]": {"HSE06": 0, "DD-r²SCAN": -1, "r²SCAN": -1}}}}, {"charge": -1, "net_spin_μB": 2, "structure_in_HSE06": {"point_group_within_0.04_Å": "mm2", "in_words": "One Pd has 4 As at 2.44 to 2.46 Å, and lies 0.15 Å from a site of Ga, which in the perfect crystal has 4 neighbours at a mean 2.46 Å. The largest moments, in μB, are 0.71 on Pd, 0.22 on As, 0.22 on As and 0.11 on As.", "nearest_atoms_Å": ["Pd 0.00 0.00 0.00", "As 1.50 -1.21 1.50", "As -1.50 -1.21 -1.50", "As 1.37 1.52 -1.37", "As -1.37 1.52 1.37"]}, "Bader_charges_and_volumes_in_HSE06": "Pd -0.13 e and 22.7 Å³", "elastic_dipole_eV": {"HSE06": [1.0, -2.1, 1.0, 0.0, 4.0, 0.0], "DD-r²SCAN": [1.2, -1.9, 1.2, 0.0, 4.0, 0.0], "r²SCAN": [1.1, -1.8, 1.1, 0.0, 3.9, 0.0]}, "relaxation_volume_Å3": {"HSE06": -0.1, "DD-r²SCAN": 0.4, "r²SCAN": 0.3}, "relaxation_volume_with_the_Fermi_level_at_the_conduction_band_Å3": {"HSE06": -18.8, "DD-r²SCAN": -17.9, "r²SCAN": -17.4}, "slopes_of_the_formation_energy": {"meV_per_%_of_biaxial_strain": {"(0 0 1), (1 0 0)": {"HSE06": 19, "DD-r²SCAN": 17, "r²SCAN": 17}, "(0 1 0)": {"HSE06": -38, "DD-r²SCAN": -40, "r²SCAN": -38}}, "meV_per_%_of_strain_under_uniaxial_stress": {"[1 1 0], [1 -1 0], [0 1 1], [0 1 -1]": {"HSE06": 9, "DD-r²SCAN": 8, "r²SCAN": 8}, "[1 0 -1]": {"HSE06": 22, "DD-r²SCAN": 21, "r²SCAN": 21}, "[1 0 1]": {"HSE06": -59, "DD-r²SCAN": -61, "r²SCAN": -58}}}}], "levels": [{"transition": "(+1/0)", "above_the_valence_band_eV": {"HSE06": 0.06, "DD-r²SCAN": 0.1, "r²SCAN": 0.03}, "growth_of_its_distance_from_the_valence_band_meV_per_GPa": {"HSE06": 0, "DD-r²SCAN": 1, "r²SCAN": 0}, "growth_of_its_distance_from_the_conduction_band_meV_per_GPa": {"HSE06": 117, "DD-r²SCAN": 113, "r²SCAN": 111}}, {"transition": "(0/-1)", "above_the_valence_band_eV": {"HSE06": 0.61, "DD-r²SCAN": 0.65, "r²SCAN": 0.51}, "growth_of_its_distance_from_the_valence_band_meV_per_GPa": {"HSE06": -1, "DD-r²SCAN": 0, "r²SCAN": 0}, "growth_of_its_distance_from_the_conduction_band_meV_per_GPa": {"HSE06": 118, "DD-r²SCAN": 114, "r²SCAN": 111}}], "agreement_of_the_methods": "Each of the defect's volumes and slopes has 3 methods. Of the 13 that aren't close to zero, they agree on every sign, and their range is a median 6% of the largest size.", "series_in_HSE06": {"hydrostatic_pressure": {"volume_change_%": [-1.5, 0.0, 1.5], "pressure_GPa": [1.12, 0.0, -1.04], "band_gap_eV": [1.413, 1.285, 1.158], "charge_+1": {"change_in_formation_energy_meV": [-1, 0, 0], "the_same_at_the_conduction_band_meV": [128, 0, -126], "mean_distance_from_Pd_to_its_4_nearest_As_Å": [2.435, 2.446, 2.456]}, "charge_0": {"change_in_formation_energy_meV": [1, 0, -1], "mean_distance_from_Pd_to_its_4_nearest_As_Å": [2.446, 2.459, 2.471]}, "charge_-1": {"change_in_formation_energy_meV": [0, 0, -1], "mean_distance_from_Pd_to_its_4_nearest_As_Å": [2.441, 2.452, 2.463]}, "(+1/0)_above_the_valence_band_eV": [0.059, 0.057, 0.056], "(0/-1)_above_the_valence_band_eV": [0.606, 0.607, 0.606]}, "biaxial_strain_on_(0 0 1)_unless_another_is_named": {"strain_%": [-2.0, -1.0, 0.0, 1.0, 2.0], "stress_GPa": [-2.67, -1.29, 0.0, 1.2, 2.32], "volume_change_per_unit_strain": 1.15, "band_gap_eV": [1.392, 1.342, 1.285, 1.114, 0.947], "rise_of_the_valence_top_beyond_its_mean_slope_meV": [82, 39, 0, 72, 141], "what_spin–orbit_coupling_would_add_to_that_rise_meV": [1, 1, 0, -29, -48], "charge_+1": {"plane": ["(0 0 1)", "(0 0 1)", null, "(0 1 0)", "(0 1 0)"], "change_in_formation_energy_meV": [-5, 2, 0, 9, 10], "the_same_at_the_conduction_band_meV": [102, 59, 0, -162, -328], "mean_distance_from_Pd_to_its_4_nearest_As_Å": [2.428, 2.437, 2.446, 2.453, 2.46]}, "charge_0": {"change_in_formation_energy_meV": [-10, -2, 0, -3, -10], "mean_distance_from_Pd_to_its_4_nearest_As_Å": [2.442, 2.45, 2.459, 2.467, 2.476]}, "charge_-1": {"plane": ["(0 0 1)", "(0 0 1)", null, "(0 1 0)", "(0 1 0)"], "change_in_formation_energy_meV": [-197, -79, 0, -111, -219], "mean_distance_from_Pd_to_its_4_nearest_As_Å": [2.432, 2.442, 2.452, 2.46, 2.468]}, "(+1/0)_above_the_valence_band_eV": [0.052, 0.054, 0.057, 0.046, 0.037], "(0/-1)_above_the_valence_band_eV": [0.42, 0.53, 0.607, 0.499, 0.398]}, "uniaxial_stress_along_[1 1 0]_unless_another_is_named": {"strain_%": [-1.0, 0.0, 1.0], "stress_GPa": [-1.25, 0.0, 1.19], "volume_change_per_unit_strain": 0.56, "band_gap_eV": [1.27, 1.285, 1.2], "rise_of_the_valence_top_beyond_its_mean_slope_meV": [59, 0, 34], "what_spin–orbit_coupling_would_add_to_that_rise_meV": [-24, 0, -7], "charge_+1": {"direction": ["[1 1 0]", null, "[1 0 -1]"], "change_in_formation_energy_meV": [9, 0, 3], "the_same_at_the_conduction_band_meV": [-6, 0, -81], "mean_distance_from_Pd_to_its_4_nearest_As_Å": [2.443, 2.446, 2.449]}, "charge_0": {"change_in_formation_energy_meV": [-1, 0, -2], "mean_distance_from_Pd_to_its_4_nearest_As_Å": [2.455, 2.459, 2.463]}, "charge_-1": {"direction": ["[1 0 -1]", null, "[1 0 1]"], "change_in_formation_energy_meV": [-83, 0, -93], "mean_distance_from_Pd_to_its_4_nearest_As_Å": [2.448, 2.452, 2.456]}, "(+1/0)_above_the_valence_band_eV": [0.048, 0.057, 0.053], "(0/-1)_above_the_valence_band_eV": [0.524, 0.607, 0.515]}}, "run_times": ["r²SCAN relaxation and search for lower states of the perfect supercell, in the DFT code (256 atoms): 281 s on 32 vCPUs (AMD EPYC).", "r²SCAN relaxation, in the DFT code, 4 runs (256 atoms): 460 to 1,277 s each on 32 vCPUs (AMD EPYC 9755, Intel Xeon 6975P-C).", "r²SCAN relaxation, in the DFT code, 2 runs (256 atoms): 534 to 817 s each on 16 vCPUs (Intel Xeon 6975P-C).", "HSE06 relaxation and search for lower states of the perfect supercell, in the DFT code (256 atoms): 90 s on one H200.", "HSE06 relaxation, in the DFT code, 6 runs (256 atoms): 31 to 111 s each on one H100.", "HSE06 relaxation and search for lower states, in the DFT code, 4 runs (256 atoms): 108 to 207 s each on one H100.", "HSE06 relaxations and searches for lower states under strain of the perfect supercell, in the DFT code, 6 runs (256 atoms): 164 to 315 s each on one H200.", "HSE06 relaxations and searches for lower states under strain, in the DFT code, 3 runs (256 atoms): 713 to 921 s each on one H100.", "DD-r²SCAN relaxation and search for lower states of the perfect supercell, in the DFT code (256 atoms): 122 s on one H200.", "DD-r²SCAN relaxation and search for lower states, in the DFT code, 3 runs (256 atoms): 125 to 162 s each on one H100.", "r²SCAN relaxation and search for lower states, in the DFT code, 3 runs (256 atoms): 719 to 1,019 s each on 32 vCPUs (AMD EPYC 9755, Intel Xeon 6975P-C)."]}